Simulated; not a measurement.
{"material": "I4₁/amd Mg₂NF(001) on Pnnm RuP₂(101)", "family": "junctions of semiconductors and insulators", "design": {"substrate": "RuP2", "film": "Mg2NF", "fit": 1}, "method": "One abrupt interface between two stoichiometric slabs in vacuum, at 0 K, with the film strained to the substrate. Indices are on the axes of each space group's standard setting. Each crystal was relaxed beforehand in r²SCAN+rVV10 in VASP. The learned potential PET-MAD ranked its faces and endings, and with D3 chose the arrangement, and but for magnetic metals and some other magnets set the film's thinning and inner displacements and each slab's far face, which DFT holds as they are. r²SCAN+rVV10 in our DFT code (PAW, 480 eV, dipole correction) relaxed up to 6 Å on each side of the interface, and the same atoms of each slab alone, for up to three pairs of endings. The values are those of the pair with the highest work of separation less the cost of its two cuts, which is the potential's less what the bare slabs gain in DFT. Band edges are those of the unstrained bulk crystals in HSE06, plus any spin–orbit shift from r²SCAN in VASP, lined up by the atoms' potentials in each slab's middle, and followed to the interface along any field there.", "check_against_measurements": {"summary": "The valence offsets were compared with published measurements on 103 pairs, whatever face was measured, and the conduction offsets on 40, many of them derived from measured gaps. They were 0.91 and 0.93 eV off (root mean square). Half of the valence offsets were within 0.38 eV, but 19 missed by over 1 eV, and the worst by 3.9 eV. Sorted afterwards, those with a face that is said to be made neutral by a partly filled plane, or with a warning of a field, did no better than predicting no change, and those with a gap of over 6 eV were about 1.2 eV off. The work and the dipole are unchecked. About a fifth of the library was added after this comparison: most of its magnets, ordered alloys and semimetals, every crystal of over 24 atoms, and those with Pr, Nd or a noble gas.", "properties": {"valence offset": {"bar": "missed, with a mean error in a change of 0.92 eV, against a bar of 0.35 and 1.76 for predicting no change", "least_change_taken_as_resolved": "0.95 eV"}, "conduction offset": {"bar": "missed, with a mean error in a change of 0.70 eV, against a bar of 0.35 and 1.42 for predicting no change", "least_change_taken_as_resolved": "0.95 eV"}}}, "known_limit": "Our DFT code often warns that a k-mesh, which is shifted off Γ, lacks the crystal's symmetry. For 107 bulk crystals with that warning, the HSE06 gaps were within 0.1 eV of VASP's. Its effect on the slabs is untested.", "warnings": ["Nothing tests how far the two crystals would react in time, or whether this interface could be grown. Other faces, endings or oxygen contents can give very different values."], "caution": "Some of these results are doubtful; see the notes after them.", "substrate": {"formula": "RuP2", "space_group": "Pnnm", "lattice_lengths_A": [5.105, 5.891, 2.889], "face": "(101)", "cells_in_the_ending": 1, "outer_planes_before_relaxing": "P₂, Ru₂ at 0.4 Å, P₂ at 0.8 Å, P₂ at 2.5 Å", "on_the_relaxed_bare_face": "each element's outermost atom lies at a depth of 0.0 Å for P and 0.4 Å for Ru", "hse06_gap_eV": 1.05, "r2scan_rvv10_gap_without_spin_orbit_coupling_eV": 0.61, "spin_orbit_coupling_included": true, "bare_ionisation_energy_eV": 5.53, "bare_electron_affinity_eV": 4.48}, "film": {"formula": "Mg2NF", "space_group": "I4_1/amd", "lattice_lengths_A": [4.156, 4.156, 9.986], "face": "(001)", "cells_in_the_ending": 1, "outer_planes_before_relaxing": "Mg, NF at 0.4 Å, Mg at 0.7 Å, Mg at 2.5 Å", "on_the_relaxed_bare_face": "each element's outermost atom lies at a depth of 0.0 Å for Mg, 0.1 Å for F and 0.3 Å for N", "note": "The lattice lengths are the unstrained crystal's, and the bare levels the strained film's.", "hse06_gap_eV": 3.67, "r2scan_rvv10_gap_without_spin_orbit_coupling_eV": 2.93, "spin_orbit_coupling_included": false, "bare_ionisation_energy_eV": 4.93, "bare_electron_affinity_eV": 1.25}, "fit": "2 cells of Mg₂NF(001) on 1 of RuP₂(101), with [1-10] along [10-1], in 34.6 Å² and 118 atoms; the film is strained by +0.2% and −0.2% in the plane and +0.1% along its normal", "values": {"valence_offset_eV": -2.06, "conduction_offset_eV": 0.56, "work_of_separation_J_per_m2": 1.5, "shortest_distance_across_A": 1.91, "interface_dipole_eV": -2.66, "alignment": "straddling (type I), with the lower conduction edge in RuP₂ and the higher valence edge in RuP₂"}, "standard_errors": {}, "definitions": {"valence_offset_eV": "The film's valence edge less the substrate's.", "conduction_offset_eV": "The film's conduction edge less the substrate's.", "work_of_separation_J_per_m2": "The energy to part the interface into two relaxed slabs, with the film still strained.", "shortest_distance_across_A": "The shortest distance between an atom of the substrate and one of the film.", "interface_dipole_eV": "How far joining raises the film's levels against the substrate's, from where a common vacuum level puts them."}, "search": ["the learned potential PET-MAD, with D3's dispersion, relaxed 32 placings, and has a work of separation of 1.65 J/m² for this one", "RuP₂ ends, before relaxing and in one cell of its face, in P₂, Ru₂ at 0.4 Å, P₂ at 0.8 Å, P₂ at 2.5 Å", "Mg₂NF ends, before relaxing and in one cell of its face, in Mg, NF at 0.4 Å, Mg at 0.7 Å, Mg at 2.5 Å"], "other_endings": [], "bonding": "shortest distance across 1.91 Å (N–P, the film's atom first); contacts within 1.17 times their covalent radii and 0.7 Å of both atoms' shortest: N–P 5.8 per nm² at 1.91–1.93 Å, Mg–P 8.7 per nm² at 2.50–2.62 Å, Mg–Ru 14.5 per nm² at 2.80–3.23 Å", "structure": {"cell_A": [[5.865, 0.0, 0.0], [0.0, 5.891, 0.0], [0.0, 0.0, 53.76]], "symbols": "P P Ru Ru P P P P Ru Ru P P P P Ru Ru P P P P Ru Ru P P P P Ru Ru P P P P Ru Ru P P P P Ru Ru P P P P Ru Ru P P P P Ru Ru P P Mg N F Mg Mg N F Mg Mg N F Mg Mg N F Mg Mg N F Mg Mg N F Mg Mg N F Mg Mg N F Mg Mg N F Mg Mg N F Mg Mg N F Mg Mg N F Mg Mg N F Mg Mg N F Mg Mg N F Mg Mg N F Mg", "substrate_atoms": 54, "positions_from_the_learned_potential_A": [[4.82, 3.72, 6.66], [1.89, 5.12, 6.65], [5.6, 5.83, 7.06], [2.66, 3.01, 7.06], [0.47, 2.19, 7.17], [3.4, 0.76, 7.17], [3.39, 3.68, 9.06], [0.46, 5.16, 9.06], [4.11, 0.01, 9.49], [1.17, 2.94, 9.49], [4.84, 2.2, 9.86], [1.91, 0.75, 9.86], [1.95, 3.69, 11.56], [4.88, 5.15, 11.56], [2.67, 0.0, 11.96], [5.6, 2.95, 11.96], [3.39, 2.2, 12.37], [0.46, 0.74, 12.37], [0.53, 3.69, 14.07], [3.46, 5.15, 14.07], [1.25, 0.0, 14.48], [4.18, 2.95, 14.48], [1.97, 2.2, 14.89], [4.9, 0.74, 14.89], [4.97, 3.69, 16.59], [2.04, 5.15, 16.59], [5.69, 0.0, 16.99], [2.76, 2.95, 16.99], [0.55, 2.2, 17.4], [3.48, 0.74, 17.4], [3.55, 3.69, 19.1], [0.62, 5.15, 19.1], [4.27, 0.0, 19.51], [1.34, 2.95, 19.51], [4.99, 2.2, 19.92], [2.06, 0.74, 19.92], [2.13, 3.69, 21.61], [5.06, 5.15, 21.61], [2.85, 0.0, 22.02], [5.78, 2.95, 22.02], [3.57, 2.2, 22.43], [0.63, 0.74, 22.43], [0.72, 3.68, 24.11], [3.64, 5.16, 24.11], [1.45, 5.89, 24.52], [4.38, 2.95, 24.51], [2.15, 2.2, 24.95], [5.08, 0.74, 24.93], [5.01, 3.76, 26.61], [2.07, 5.09, 26.71], [5.76, 0.09, 26.95], [2.82, 2.87, 26.97], [0.6, 2.35, 27.53], [3.58, 0.61, 27.55], [3.43, 5.89, 47.11], [4.89, 4.41, 46.78], [1.96, 4.41, 47.05], [3.43, 2.94, 46.52], [4.9, 4.41, 44.68], [3.43, 2.94, 44.3], [3.43, 5.89, 44.25], [4.9, 1.47, 43.92], [3.43, 2.94, 42.17], [1.96, 4.41, 41.81], [4.9, 4.41, 41.81], [3.43, 5.89, 41.44], [1.96, 4.41, 39.68], [3.43, 5.89, 39.31], [3.43, 2.94, 39.31], [1.96, 1.47, 38.94], [3.43, 5.89, 37.18], [4.9, 4.41, 36.81], [1.96, 4.41, 36.81], [3.43, 2.94, 36.44], [4.9, 4.41, 34.68], [3.43, 2.94, 34.31], [3.43, 5.89, 34.31], [4.9, 1.47, 33.94], [3.43, 2.95, 32.16], [1.96, 4.41, 31.83], [4.89, 4.42, 31.76], [3.44, 5.86, 31.58], [1.92, 4.43, 29.58], [3.42, 0.05, 29.35], [3.46, 2.99, 29.9], [2.0, 1.51, 29.43], [0.49, 2.94, 47.11], [1.96, 1.47, 46.78], [4.9, 1.47, 47.05], [0.5, 5.89, 46.52], [1.96, 1.47, 44.68], [0.5, 5.89, 44.3], [0.5, 2.94, 44.25], [1.96, 4.41, 43.92], [0.5, 5.89, 42.17], [4.9, 1.47, 41.81], [1.96, 1.47, 41.81], [0.5, 2.94, 41.44], [4.9, 1.47, 39.68], [0.5, 2.94, 39.31], [0.5, 5.89, 39.31], [4.9, 4.41, 38.94], [0.5, 2.94, 37.18], [1.96, 1.47, 36.81], [4.9, 1.47, 36.81], [0.5, 5.89, 36.44], [1.96, 1.47, 34.68], [0.5, 5.89, 34.31], [0.5, 2.94, 34.31], [1.96, 4.41, 33.94], [0.5, 5.88, 32.16], [4.9, 1.46, 31.86], [1.97, 1.48, 31.62], [0.48, 2.97, 31.58], [4.93, 1.43, 29.76], [0.45, 2.9, 29.32], [0.51, 5.88, 29.9], [4.83, 4.39, 29.04]], "relaxed_positions_A": [[4.82, 3.72, 6.66], [1.89, 5.12, 6.65], [5.6, 5.83, 7.06], [2.66, 3.01, 7.06], [0.47, 2.19, 7.17], [3.4, 0.76, 7.17], [3.39, 3.68, 9.06], [0.46, 5.16, 9.06], [4.11, 0.01, 9.49], [1.17, 2.94, 9.49], [4.84, 2.2, 9.86], [1.91, 0.75, 9.86], [1.95, 3.69, 11.56], [4.88, 5.15, 11.56], [2.67, 0.0, 11.96], [5.6, 2.95, 11.96], [3.39, 2.2, 12.37], [0.46, 0.74, 12.37], [0.53, 3.69, 14.07], [3.46, 5.15, 14.07], [1.25, 0.0, 14.48], [4.18, 2.95, 14.48], [1.97, 2.2, 14.89], [4.9, 0.74, 14.89], [4.97, 3.69, 16.59], [2.04, 5.15, 16.59], [5.69, 0.0, 16.99], [2.76, 2.95, 16.99], [0.55, 2.2, 17.4], [3.48, 0.74, 17.4], [3.55, 3.69, 19.1], [0.62, 5.15, 19.1], [4.27, 0.0, 19.51], [1.34, 2.95, 19.51], [4.99, 2.2, 19.92], [2.06, 0.74, 19.92], [2.13, 3.69, 21.61], [5.06, 5.15, 21.61], [2.85, 0.0, 22.02], [5.78, 2.95, 22.02], [3.57, 2.2, 22.43], [0.63, 0.74, 22.43], [0.71, 3.69, 24.11], [3.64, 5.15, 24.12], [1.45, 5.89, 24.53], [4.37, 2.95, 24.53], [2.15, 2.21, 24.96], [5.08, 0.74, 24.94], [4.99, 3.78, 26.63], [2.06, 5.09, 26.72], [5.74, 0.09, 27.0], [2.79, 2.89, 27.02], [0.58, 2.36, 27.57], [3.56, 0.62, 27.59], [3.38, 5.89, 47.2], [4.85, 4.41, 46.87], [1.92, 4.41, 47.14], [3.38, 2.94, 46.61], [4.85, 4.41, 44.78], [3.38, 2.94, 44.4], [3.39, 5.89, 44.34], [4.85, 1.47, 44.01], [3.39, 2.94, 42.27], [1.92, 4.41, 41.9], [4.85, 4.41, 41.9], [3.39, 5.89, 41.53], [1.92, 4.41, 39.77], [3.39, 5.89, 39.4], [3.39, 2.94, 39.4], [1.92, 1.47, 39.03], [3.39, 5.89, 37.27], [4.85, 4.41, 36.9], [1.92, 4.41, 36.9], [3.39, 2.94, 36.53], [4.85, 4.41, 34.77], [3.39, 2.94, 34.4], [3.39, 5.89, 34.4], [4.85, 1.47, 34.04], [3.38, 2.95, 32.21], [1.91, 4.41, 31.92], [4.85, 4.41, 31.86], [3.4, 5.85, 31.61], [1.87, 4.43, 29.63], [3.38, 0.03, 29.43], [3.39, 2.97, 29.97], [1.95, 1.48, 29.47], [0.45, 2.94, 47.2], [1.92, 1.47, 46.87], [4.85, 1.47, 47.14], [0.45, 5.89, 46.61], [1.92, 1.47, 44.78], [0.45, 5.89, 44.4], [0.45, 2.94, 44.34], [1.92, 4.41, 44.01], [0.45, 5.89, 42.27], [4.85, 1.47, 41.9], [1.92, 1.47, 41.9], [0.45, 2.94, 41.53], [4.85, 1.47, 39.77], [0.45, 2.94, 39.4], [0.45, 5.89, 39.4], [4.85, 4.41, 39.03], [0.45, 2.94, 37.27], [1.92, 1.47, 36.9], [4.85, 1.47, 36.9], [0.45, 5.89, 36.53], [1.92, 1.47, 34.77], [0.45, 5.89, 34.4], [0.45, 2.94, 34.4], [1.92, 4.41, 34.04], [0.45, 5.88, 32.22], [4.85, 1.47, 31.95], [1.92, 1.48, 31.69], [0.43, 2.97, 31.61], [4.88, 1.43, 29.81], [0.41, 2.9, 29.4], [0.46, 5.88, 29.98], [4.76, 4.36, 29.07]], "largest_force_eV_per_A": 0.017}, "notes_on_the_results": {"warnings": ["The slab of RuP₂ carries a field, by which its levels are put 0.20 eV lower at the interface than in its middle. The values are less sure for that.", "Alone, the slab of RuP₂ has states deep in its gap, as a face that isn't fully reconstructed does. Its bare levels, the dipole and the work may therefore be far from a real surface's, and so may the line-up where the crystals hardly bond.", "The joined cell has next to no gap in r²SCAN, so the offsets depend on how the states there are filled."]}, "run_times": ["structure search with the learned potential PET-MAD and D3 (118 atoms): 263 s on 16 vCPUs (AMD EPYC).", "r²SCAN+rVV10 potentials and edges of a bulk crystal in our DFT code, 2 runs (6 to 8 atoms): 4 to 6 s each on 16 vCPUs (AMD EPYC).", "HSE06 band edges of a bulk crystal in our DFT code, 2 runs (6 to 8 atoms): 4 to 5 s each on 16 vCPUs (AMD EPYC).", "r²SCAN+rVV10 relaxation of a slab in our DFT code, 3 runs (54 to 118 atoms): 56 to 1,025 s each on 16 vCPUs (AMD EPYC, Intel Xeon).", "r²SCAN+rVV10 single point of a slab in our DFT code, 3 runs (54 to 118 atoms): 29 to 79 s each on 16 vCPUs (AMD EPYC, Intel Xeon)."]}